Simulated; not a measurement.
{"formula": "Ra3TeSe2", "space_group": "P-3m1", "property": "band gap", "method": {"name": "HSE06, without phonons or spin–orbit coupling, but for the values that name the coupling", "program": "dft", "known_error": "In our tests on 150 semiconductors to which it gave 1 to 4 eV, HSE06 missed the measured gap by 0.3 eV on average, and was up to about 1 eV too narrow in ionic ones."}, "notes": ["The change that spin–orbit coupling makes to the gap is from HSE06 made self-consistent with it.", "In our tests on 16 gaps under 4 eV, HSE06 with the coupling was 0.2 eV narrower than measured on average, and it can be 1 eV narrower in an ionic crystal.", "The remaining notes are on the crystal's structure and ground state.", "Nearly all the compounds of Ra from which the hull is built are copies of like elements' compounds, so a missing competing phase is likelier than usual."], "structure": {"cell": {"a": 4.903, "c": 12.037}, "sites": [["Ra", "1a", 0, 0, 0], ["Ra", "2d", "1/3", "2/3", 0.3201], ["Te", "1b", 0, 0, 0.5], ["Se", "2d", "1/3", "2/3", 0.8399]], "relaxed_in": "r²SCAN+rVV10", "starting_structure": "a guess, made by putting other elements into another crystal's structure, with its cell estimated from like compounds, by learned potentials and a fit to DFT's volumes"}, "values": {"band_gap_eV": 2.66, "gap_type": "indirect", "valence_top_at": "Γ", "conduction_bottom_at": "M", "least_direct_gap_eV": 2.86, "least_direct_gap_at": "M", "band_gap_with_spin_orbit_eV": 2.39, "least_direct_gap_with_spin_orbit_eV": 2.59}, "ground_state": {"method": "r²SCAN+rVV10", "program": "dft", "energy_above_hull_meV_per_atom": 10, "band_gap_eV": 2.22, "band_gap_with_spin_orbit_eV": 1.98, "magnetic_order": "none"}, "run_times": {"this_property": ["HSE06 single point with band energies (6 atoms, 50 k-points, bands at 2 k-points): 34 s on 16 vCPUs (Intel Xeon).", "HSE06 single point (6 atoms, 36 k-points): 16 s on 16 vCPUs (Intel Xeon).", "HSE06+SOC single point (6 atoms, 36 k-points): 4.3 min on 32 vCPUs (Intel Xeon).", "Together these used 2.5 vCPU-hours."]}}